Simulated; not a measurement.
{"property": "nucleation of a metal on a surface: a small cluster, flat against heaped", "metal": "Zn", "atoms": 5, "substrate": "bare MgO(100)", "series": ["Zn clusters on bare MgO(100), by the number of atoms", "Clusters of 5 atoms on bare MgO(100), by the metal", "Clusters of 5 Zn atoms, by the substrate"], "slab": "The slab was cut from the bulk crystal, with 3 planes, of which the lowest is held. Its back is bare and relaxed. Its cell has 96 atoms.", "method": "Plane-wave PAW DFT, with a dipole correction, a 2×2 k-mesh shifted off Γ and 0.03 eV of Gaussian smearing, from which the energies are extrapolated to none. r²SCAN+rVV10 (cutoff 570 eV) chose the structures. PBEsol (510 eV) and rev-vdW-DF2 (510 eV) relaxed those again wherever they give a value, with no wider search. All are on r²SCAN+rVV10's lattice. In the DFT code each final energy had a search for lower electronic states with collinear spins, which doesn't try every magnetic order. There is no spin–orbit, zero-point or thermal term, and no vibrations were calculated. The free atom is in each method's lowest state, which needn't be the real atom's.", "search": "The learned potentials PET-MAD-S v1.6.0 and PET-OMat-S v1.0.0 (with D3) and a third one relaxed 470 random, grown and altered starts, and any that split or came within 4.3 Å of its periodic image was dropped. r²SCAN+rVV10 at 450 eV on a 1×1 k-mesh shifted off Γ began to relax 21 of their low structures, and went on with 8, of which 3 had the full settings. A potential also chose some of the relaxations' steps, but every structure here ends on DFT's own forces (at most 0.06 eV/Å, or 0.08 in the other relaxed methods).", "definitions": "A cluster is heaped if an atom sits on top of others, or stands over 1.2 Å above one and clearly further from the slab, so an upright one counts. Any other is called flat, and can be tilted, puckered or even three-dimensional. Either may be a saddle. One under which a bond of the slab has parted counts apart, as reacted. Reactions, alloying and defects weren't searched for. But for their difference, the energies are of the lower of flat and heaped, and a positive binding is a gain.", "known_errors": "This method missed our own marks against measurements. In r²SCAN+rVV10, dimers' binding on metals had a median error of 47% (0.09 eV; always guessing the measured median gives 34%), too strong in 6 of 14, with the right sign in 10 of 11 changes over 0.1 eV. Lone atoms' binding, nearly all on metals, had a median error of 26% (0.53 eV; always guessing the measured median gives 15%), too strong in 21 of 26, with the right sign in 48 of 62 changes over 0.1 eV. Whether the flat cluster of six is the lower gave the observed wetting in 50 of 59 pairs, and wrongly said 'wets' in 9 and 'does not wet' in 0, while guessing that metals alone are wetted gets 50. No nitride, silica or passivated face was among these. A search of twice the effort from another seed, on 25 random pairs of this sort, ended over 0.1 eV lower for 8 of 129 structures and as much higher for 1 (by at most 1.2 eV, or 11% of that one's binding against free atoms). It found 6 forms that the first hadn't, and missed 3. With a denser mesh (and a metal one layer thicker) or a wider sheet, the binding per atom of 12 clusters of four against free atoms moved by at most 0.09 eV (2%). Heaped less flat moved by at most 0.11 eV (10% of its mean size), but for one case whose new search missed the lowest heap, by 2.0 eV.", "doubts": ["Some of these results are doubtful; see the notes after them."], "energies_eV": {"heaped less flat, for the whole cluster (positive if flat is lower)": {"r²SCAN+rVV10": -0.14, "PBEsol": -0.25, "rev-vdW-DF2": -0.15}, "binding per atom, against lone adatoms": {"r²SCAN+rVV10": 0.32, "PBEsol": 0.36, "rev-vdW-DF2": 0.16}, "binding of the last atom, against a lone adatom": {"r²SCAN+rVV10": 0.34, "PBEsol": 0.35, "rev-vdW-DF2": 0.16}, "energy per atom over the bulk metal": {"r²SCAN+rVV10": 1.07, "PBEsol": 1.03, "rev-vdW-DF2": 0.78}, "binding per atom, against free atoms": {"r²SCAN+rVV10": 0.62, "PBEsol": 0.55, "rev-vdW-DF2": 0.32}, "binding against two clusters, of 3 and 2 atoms": {"r²SCAN+rVV10": 0.94, "PBEsol": 1.0, "rev-vdW-DF2": 0.49}}, "agreement_on_the_sign": {"heaped less flat, for the whole cluster (positive if flat is lower)": "all 3 methods agree", "binding per atom, against lone adatoms": "all 3 methods agree"}, "structures_in_r²SCAN+rVV10": {"surface_cell_ang": [[11.87, 0.0], [0.0, 11.87]], "flat": {"shape": "planar", "raised_atoms": 0, "distances_between_neighbours_ang": [2.48, 2.53, 2.55, 2.58, 2.59], "each_atom's_nearest_in_the_slab_ang": ["O 2.32", "Mg 2.99, O 3.11, O 3.41", "O 2.29", "O 2.45", "Mg 2.99, O 3.11, O 3.41"], "heights_over_the_clean_slab's_highest_atom_but_H_ang": [2.32, 2.81, 2.3, 2.41, 2.81], "largest_move_of_a_slab_atom_but_H_ang": 0.06, "bader_charge_e": -0.19, "atoms'_Hirshfeld_moments_muB": [0.0, 0.0, 0.0, 0.0, 0.0], "moment_of_the_cell_muB": 0.0, "highest_filled_and_lowest_empty_level_on_the_mesh_from_the_vacuum_eV": [-4.31, -3.15], "binding_within_the_cluster_lifted_off_and_frozen_eV": 1.07, "binding_of_that_frozen_cluster_to_the_slab_eV": 1.88, "distance_to_its_periodic_image_ang": 7.9, "atoms_from_its_middle_ang": ["Zn 0.90 -1.83 -0.21", "Zn 0.40 2.16 0.28", "Zn -1.81 0.91 -0.23", "Zn -1.63 -1.63 -0.12", "Zn 2.14 0.40 0.28"], "nearest_slab_atoms_ang": ["O -1.97 1.01 -2.51", "O 1.00 -1.97 -2.52", "O -1.97 -1.96 -2.52", "Mg -0.49 2.53 -2.55", "Mg 2.52 -0.48 -2.56", "Mg -0.47 -0.47 -2.62", "O 0.99 0.99 -2.55", "Mg -0.49 -3.48 -2.53", "Mg -3.49 -0.49 -2.53", "Mg -3.48 2.52 -2.57", "Mg 2.51 -3.47 -2.57"]}, "heaped": {"shape": "three-dimensional", "raised_atoms": 2, "distances_between_neighbours_ang": [2.5, 2.51, 2.53, 2.53, 2.54, 2.56, 2.58], "each_atom's_nearest_in_the_slab_ang": ["O 2.09", "O 4.68", "O 2.30", "Mg 3.44", "Mg 3.30"], "heights_over_the_clean_slab's_highest_atom_but_H_ang": [2.16, 4.73, 2.35, 3.38, 3.26], "largest_move_of_a_slab_atom_but_H_ang": 0.08, "bader_charge_e": -0.14, "atoms'_Hirshfeld_moments_muB": [0.0, 0.0, 0.0, 0.0, 0.0], "moment_of_the_cell_muB": 0.0, "highest_filled_and_lowest_empty_level_on_the_mesh_from_the_vacuum_eV": [-4.83, -2.83], "binding_within_the_cluster_lifted_off_and_frozen_eV": 1.72, "binding_of_that_frozen_cluster_to_the_slab_eV": 1.38, "distance_to_its_periodic_image_ang": 7.4, "atoms_from_its_middle_ang": ["Zn 0.63 -1.39 -1.02", "Zn 0.72 -1.16 1.55", "Zn -2.65 1.59 -0.83", "Zn -0.61 0.49 0.20", "Zn 1.91 0.48 0.09"], "nearest_slab_atoms_ang": ["O 0.56 -1.55 -3.10", "O -2.41 1.45 -3.12", "Mg 2.09 0.01 -3.18", "Mg -0.94 -0.02 -3.19", "Mg -3.92 2.96 -3.20", "Mg 2.08 -3.04 -3.21", "Mg -0.96 -3.04 -3.22", "Mg -3.93 -0.06 -3.22", "Mg -0.90 2.96 -3.22"]}}, "lone_adatom": {"binding_against_the_free_atom_eV": {"r²SCAN+rVV10": 0.3, "PBEsol": 0.19, "rev-vdW-DF2": 0.16}, "in_r²SCAN+rVV10": {"each_atom's_nearest_in_the_slab_ang": ["O 2.40"], "heights_over_the_clean_slab's_highest_atom_but_H_ang": [2.44], "largest_move_of_a_slab_atom_but_H_ang": 0.04, "bader_charge_e": -0.04, "atoms'_Hirshfeld_moments_muB": [0.0], "moment_of_the_cell_muB": 0.0, "highest_filled_and_lowest_empty_level_on_the_mesh_from_the_vacuum_eV": [-5.13, -1.62]}}, "free_atom's_unpaired_electrons": {"r²SCAN+rVV10": 0.0, "PBEsol": 0.0, "rev-vdW-DF2": 0.0, "HSE06+D3(BJ)": 0.0}, "bulk_metal_cohesive_energy_eV": {"r²SCAN+rVV10": 1.69, "PBEsol": 1.58, "rev-vdW-DF2": 1.1}, "clean_slab_in_r²SCAN+rVV10": {"band_edges_from_the_vacuum_on_a_2x2_mesh_through_Gamma_eV": [-5.46, -1.36]}, "other_runs": "Those of the lone adatom, the clean slab and the other references are in this pair's record of two atoms, and each smaller cluster's in its own.", "notes_on_the_results": {"doubts": ["With 5 Zn a learned potential gave a lower structure that came too near its periodic image, such as an endless chain, so a larger cell may hold a lower and longer shape."]}, "run_times": ["relaxations with a learned potential, and not DFT, 5 runs (101 atoms): 1 to 21 s each on one shared H100.", "search for a cluster's structures on the learned potential PET-MAD-S v1.6.0 (101 atoms): 557 s on 8 vCPUs (AMD EPYC).", "search for a cluster's structures on the learned potential PET-OMat-S v1.0.0 (101 atoms): 507 s on 8 vCPUs (AMD EPYC).", "r²SCAN+rVV10 points of a first look at a cluster, in the DFT code, 6 runs (101 atoms): 12 to 14 s each on one H100.", "r²SCAN+rVV10 points of a first look at a cluster (first steps chosen on PET-MAD-S v1.6.0, corrected to them), in the DFT code, 6 runs (101 atoms): 20 to 27 s each on one H100.", "r²SCAN+rVV10 points of a first look at a cluster (first steps chosen on PET-OMat-S v1.0.0, corrected to them), in the DFT code, 9 runs (101 atoms): 18 to 24 s each on one H100.", "r²SCAN+rVV10 points that relax a cluster (first steps chosen on PET-OMat-S v1.0.0, corrected to them), in the DFT code, 2 runs (101 atoms): 28 to 35 s each on one H100.", "r²SCAN+rVV10 points that relax a cluster (first steps chosen on PET-MAD-S v1.6.0, corrected to them), in the DFT code, 2 runs (101 atoms): 20 to 39 s each on one H100.", "r²SCAN+rVV10 points that relax a cluster, in the DFT code, 4 runs (101 atoms): 15 to 33 s each on one H100.", "r²SCAN+rVV10 points that relax a cluster, with the search for lower states (first steps chosen on PET-OMat-S v1.0.0, corrected to them), in the DFT code (101 atoms): 25 s on one H100.", "r²SCAN+rVV10 points that relax a cluster, with the search for lower states, in the DFT code (101 atoms): 23 s on one H100.", "r²SCAN+rVV10 points that relax a cluster, with the search for lower states (first steps chosen on PET-MAD-S v1.6.0, corrected to them), in the DFT code (101 atoms): 39 s on one H100.", "PBEsol points that relax a cluster, with the search for lower states (first steps chosen on PET-OMat-S v1.0.0, corrected to them), in the DFT code (101 atoms): 24 s on one H100.", "rev-vdW-DF2 points that relax a cluster, with the search for lower states (first steps chosen on PET-OMat-S v1.0.0, corrected to them), in the DFT code (101 atoms): 36 s on one H100.", "r²SCAN+rVV10 single points of a cluster lifted off its slab, with the search for lower states, in the DFT code, 2 runs (5 atoms): 10 to 14 s each on one H100.", "PBEsol points that relax a cluster, with the search for lower states, in the DFT code (101 atoms): 15 s on one H100.", "rev-vdW-DF2 points that relax a cluster, with the search for lower states, in the DFT code (101 atoms): 27 s on one H100."]}